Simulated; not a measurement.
{"property": "migration barrier, by several methods", "host": "GaP", "host_structure": "zinc-blende", "defect": "interstitial Sb", "charge": -1, "unpaired_electrons": 0, "definition": "The highest point of the lowest path that was found on which the guest can travel without end in at least one direction, counted from the defect's lowest form (a form is a relaxed local minimum), at a fixed charge and spin. As for diffusion in equilibrium, the path needn't pass through that form, though a guest that starts there has to get out of it first. The guest may take a host atom's site while that atom stays beside it (within 3.3 Å for the lowest form, unless the path has a lower one, and about 4.7 Å on the way, or 0.3 Å more in the larger cell). It leaves out the energy to form the defect, and any trapping at others. That path is r²SCAN's, for travel in all three dimensions. A rough first look in r²SCAN tried the charges +3, +1, 0 and −1. This one was taken as the lowest of those over part of the gap. It needn't be the stable one at a given Fermi level.", "in_every_method": "The structures are r²SCAN's, in fixed supercells on the host's r²SCAN lattice, and the other methods' values are at those. A method shares the doubts of those that it builds on. There is no zero-point, thermal or spin–orbit term, and the two functionals have no added dispersion term. The values are for supercells with no spin polarisation, and a state with opposite moments on two parts of the defect can be lower. A charged cell has a uniform background, and no correction, which would nearly cancel in a barrier.", "check_against_measurements": "The measured barriers were of guests and vacancies, mostly in silicon, all under 2.1 eV, and none of a halogen. RPA+ and CCSD(T) came no nearer than r²SCAN. The search can miss a lower form or path, which no later method would mend, and a measured barrier can include trapping or be along a harder direction.", "methods": [{"method": "r²SCAN", "program": "dft", "how": "Plane-wave PAW DFT, on the host's r²SCAN lattice, with the supercell fixed and all atoms free. Forms were relaxed from many starts and joined by climbing-image elastic bands, in r²SCAN at 420 eV, in 64 sites with 2×2×2 k-points. The search then went on from its low forms and hops in 216 sites with one mean-value k-point. In all it took 135 relaxations and 113 bands in r²SCAN. r²SCAN's barrier is from single points on the deciding structures, at 520 eV with 2×2×2 k-points. Those runs were made earlier, and aren't among the times below.", "known_error": "It missed 20 measured barriers in covalent semiconductors by 0.11 eV on average (at worst 0.75 too low).", "barrier_eV": 1.81}, {"method": "HSE06", "program": "dft", "how": "r²SCAN's value, plus the change from r²SCAN to HSE06 in self-consistent single points, in 64 sites at 520 eV with 2×2×2 k-points.", "known_error": "It missed 20 measured barriers in covalent semiconductors by 0.14 eV on average (at worst 0.76 too low).", "barrier_eV": 1.79}, {"method": "RPA+ on r²SCAN's orbitals", "program": "dft", "how": "r²SCAN's value, plus the change from r²SCAN to exact exchange with random-phase correlation and a local short-range correction, evaluated once on r²SCAN's orbitals. That is for the whole cell of 64 sites at 500 eV, without the cores' correlation, at the one k-point (½, ½, 0).", "known_error": "It missed 19 measured barriers in covalent semiconductors by 0.11 eV on average (at worst 0.78 too low). Another k-point moved its change by up to 0.24 eV in a test with a small gap, and by 0.03 or less in four others.", "barrier_eV": 1.71, "each_run_with_its_scf": ["17.6 minutes on 32 vCPUs, with 20 GiB", "19.3 minutes on 32 vCPUs, with 20 GiB"]}, {"method": "RPA+ on HSE06's orbitals", "program": "dft", "how": "HSE06's value, plus the change from HSE06 to exact exchange with random-phase correlation and a local short-range correction, evaluated once on HSE06's orbitals. That is for the whole cell of 64 sites at 500 eV, without the cores' correlation, at the one k-point (½, ½, 0).", "known_error": "It missed 20 measured barriers in covalent semiconductors by 0.11 eV on average (at worst 0.77 too low). Other k-points moved its change by up to 0.05 eV in five hops in Si and Ge.", "barrier_eV": 1.72, "each_run_with_its_scf": ["25.9 minutes on 32 vCPUs, with 26 GiB", "37.7 minutes on 32 vCPUs, with 26 GiB"]}, {"method": "CCSD(T) embedded in RPA+", "program": "dft", "how": "The value in RPA+ on HSE06's orbitals, plus the change when coupled cluster with singles, doubles and perturbative triples replaces it for a region around the defect, in the same cell and at the same k-point. It keeps about 8 to 11 virtual natural orbitals for each occupied one, with an MP2 correction for more. The rest of the crystal stays in RPA+.", "known_error": "It missed 20 measured barriers in covalent semiconductors by 0.11 eV on average (at worst 0.73 too low). A larger region or more virtual orbitals moved it by up to 0.03 eV in five simple closed-shell hops.", "why_null": "It wasn't run, since a region of whole shells, with all the nearest neighbours of the atoms that change, would have over about 48 occupied orbitals, the limit that was set for these machines' memory.", "barrier_eV": null}], "structures": {"about": "r²SCAN's places in the smaller cell, in Å, of the atoms near the change, at the minimum and then at the saddle, where like atoms are paired by nearness. The saddle needn't lie beside the minimum, so the arrows needn't show a single hop, and an atom's periodic image may be nearer to the guest than the place that is shown.", "unit_cell_ang": [[5.451, 0.0, 0.0], [0.0, 5.451, 0.0], [0.0, 0.0, 5.451]], "supercell_ang": [[0.0, 0.0, 10.902], [10.902, 0.0, 0.0], [0.0, 10.902, 0.0]], "atoms": ["Sb 0.00 0.00 0.00 → 1.32 -1.47 0.19", "P 0.82 2.14 3.15 → -0.06 2.68 2.67", "P -1.00 2.15 2.09 → -0.54 0.37 0.23", "P 2.69 -2.87 -0.15 → 3.16 -3.33 0.23", "Ga 1.49 4.08 4.04 → 1.31 3.97 4.02", "Ga -1.61 4.10 1.16 → -1.42 3.97 1.23", "Ga 4.04 -4.21 -1.49 → 4.13 -4.30 -1.56", "Ga -1.51 1.38 -1.54 → -1.50 1.33 -1.56", "Ga 1.83 1.28 1.31 → 1.30 1.32 1.31", "Ga -1.75 1.17 4.02 → -1.44 1.27 3.94", "Ga 1.30 -4.19 1.23 → 1.32 -4.28 1.31", "Ga -1.52 -1.55 1.37 → -1.49 -1.47 1.31", "Ga 4.12 -1.59 1.22 → 4.11 -1.49 1.31", "Ga 1.35 -1.54 -1.55 → 1.31 -1.49 -2.21", "P 2.78 2.63 5.40 → 2.69 2.64 5.33", "P -2.92 2.67 -0.20 → -2.82 2.65 -0.14", "P 2.91 -0.27 2.65 → 2.71 -0.08 2.65", "P -0.05 -2.86 2.64 → -0.08 -2.88 2.65", "P -2.99 -0.26 2.65 → -2.85 -0.12 2.67", "P -0.12 -0.07 5.27 → -0.07 -0.10 5.28", "P 5.42 -5.54 -0.14 → 5.44 -5.61 -0.14"]}, "run_times": ["r²SCAN single point, in the DFT code, 2 runs (65 atoms): 17 to 18 s each on 16 vCPUs (AMD EPYC).", "HSE06 single point, in the DFT code, 2 runs (65 atoms): 106 to 114 s each on 16 vCPUs (AMD EPYC).", "RPA+ single point on r²SCAN's orbitals, in the DFT code, 2 runs (65 atoms): 1,055 to 1,157 s each on 32 vCPUs (AMD EPYC, Intel Xeon).", "RPA+ single point on HSE06's orbitals, in the DFT code, 2 runs (65 atoms): 1,555 to 2,264 s each on 32 vCPUs (Intel Xeon)."]}